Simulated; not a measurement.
{"property": "segregation of a dopant, solute or vacancy to a planar fault", "host": "Ru", "host_structure": "hcp", "fault": "top of the slip by 1/3[-1 2 -1 0] on (1 0 -1 0)", "guest": "a vacancy of Ru", "series": ["Guests on sites of Ru at the top of the slip by 1/3[-1 2 -1 0] on (1 0 -1 0) in hcp Ru"], "definition": "A segregation energy is that of the cell with the guest at a site, less that with it at the reference, 10.2 Å from the fault's middle. A negative one means that the fault binds the guest. The crystal has slipped by 0.40 of the vector, where its energy is highest, so a negative one lowers the barrier to slip.", "method": "r²SCAN, with plane waves and PAW, in a fixed periodic cell of 144 sites, in which the faults lie 21 Å apart and the guest 10.1 Å from its images. The learned potential PET-MAD, which knows no charge, relaxed 15 starts, with the guest or its neighbours pushed off each site. r²SCAN relaxed every atom, from each ideal site, keeping each start's symmetry, with each atomic plane's centre held sideways. The plane waves faded out smoothly about a cutoff of 450 eV, with Gaussian smearing of 0.2 eV, and energies are taken to zero width. It was relaxed on 4×4×1 k-points, and its energy is on 6×6×2. The DFT code's search for lower electronic states ran on each final structure, on the coarser mesh, and included magnetic ones. PBEsol and RPBE repeated the main sites as single points on r²SCAN's structures, at 360 and 360 eV. The structures were scaled by 0.996 for PBEsol and 1.011 for RPBE, which brings the pure host to that functional's own volume. There is no spin–orbit coupling, and no vibration or temperature. Neighbours are listed out to 3.22 Å, or to 1.22 times the nearest one's distance if that is more.", "known_errors": "These segregation energies haven't been checked against measurements. Wider or longer cells, or denser k-meshes, moved the energies of ten substitutional solutes in nonmagnetic elemental metals by 0.005 eV (5%) on average, and at most by 0.02. Larger cells weren't tried in compounds. A search with three times the starts and no symmetry changed one of 13 cases drawn at random, none of them an interstitial, by over 0.01 eV. That was Ni in TiN, by 0.06, which can leave its site in several directions. A metal's expansion is an estimate, corrected by the finer mesh's stress and a guessed stiffness, and can differ by 0.05 Å from its relaxed structure's.", "segregation_energy_on_the_site_nearest_the_fault's_middle_eV": {"r2SCAN": -0.4, "PBEsol": -0.379, "RPBE": -0.367}, "agreement": "The methods agree on the sign. They span 0.033, or 9% of their mean size.", "lowest_site_near_the_fault": {"height_ang": -1.73, "segregation_energy_eV": {"r2SCAN": -0.548, "PBEsol": -0.577, "RPBE": -0.527}}, "sites": [{"height_ang": -0.83, "segregation_energy_eV": {"r2SCAN": -0.4, "PBEsol": -0.379, "RPBE": -0.367}, "r2SCAN": {"without_the_guest": {"neighbours_ang": "1 Ru at 2.570, 4 Ru at 2.678, 2 Ru at 2.704, 2 Ru at 2.724, 2 Ru at 2.911, 2 Ru at 3.152", "bader_charge_e": 0.0}, "neighbours_ang": "1 Ru at 2.445, 2 Ru at 2.627, 2 Ru at 2.657, 1 Ru at 2.674, 1 Ru at 2.680, 1 Ru at 2.706, 1 Ru at 2.738, 2 Ru at 2.921, 2 Ru at 3.179", "segregation_on_the_coarser_mesh_eV": -0.411}}, {"height_ang": -1.73, "segregation_energy_eV": {"r2SCAN": -0.548, "PBEsol": -0.577, "RPBE": -0.527}, "r2SCAN": {"without_the_guest": {"neighbours_ang": "1 Ru at 2.570, 2 Ru at 2.589, 2 Ru at 2.639, 4 Ru at 2.678, 2 Ru at 2.704", "bader_charge_e": 0.0}, "neighbours_ang": "1 Ru at 2.490, 2 Ru at 2.528, 1 Ru at 2.625, 2 Ru at 2.640, 2 Ru at 2.662, 1 Ru at 2.682, 2 Ru at 2.732", "segregation_on_the_coarser_mesh_eV": -0.564}}, {"height_ang": -3.2, "segregation_energy_eV": {"r2SCAN": -0.281}, "r2SCAN": {"without_the_guest": {"neighbours_ang": "2 Ru at 2.589, 4 Ru at 2.647, 2 Ru at 2.704, 4 Ru at 2.725", "bader_charge_e": 0.01}, "neighbours_ang": "2 Ru at 2.522, 2 Ru at 2.626, 2 Ru at 2.632, 2 Ru at 2.657, 2 Ru at 2.702, 2 Ru at 2.715", "segregation_on_the_coarser_mesh_eV": -0.278}}, {"height_ang": -8.68, "segregation_energy_eV": {"r2SCAN": 0.016}, "r2SCAN": {"without_the_guest": {"neighbours_ang": "6 Ru at 2.642, 2 Ru at 2.696, 4 Ru at 2.704", "bader_charge_e": 0.0}, "neighbours_ang": "6 Ru at 2.615, 2 Ru at 2.678, 2 Ru at 2.688, 2 Ru at 2.696", "segregation_on_the_coarser_mesh_eV": 0.045}}, {"height_ang": 10.25, "role": "the reference", "stands_at_eV": 0.0, "r2SCAN": {"without_the_guest": {"neighbours_ang": "6 Ru at 2.642, 6 Ru at 2.705", "bader_charge_e": 0.0}, "neighbours_ang": "4 Ru at 2.611, 2 Ru at 2.619, 4 Ru at 2.690, 2 Ru at 2.697"}}], "relaxation_volume_at_the_reference_from_the_cell's_pressure_r2SCAN_ang3": -4.1, "clean_fault_r2SCAN": {"energy_mJ_per_m2": 1213, "expansion_along_the_normal_ang": 0.19, "volume_for_each_site_ang3": 13.62}, "perfect_crystal_r2SCAN": {"space_group": "P6_3/mmc (194)", "unstrained_cell_to_which_the_indices_refer": {"a_ang": 2.704, "b_ang": 2.704, "c_ang": 4.263, "alpha": 90.0, "beta": 90.0, "gamma": 120.0}, "bulk_modulus_at_fixed_shape_and_sites_GPa": 338}, "structures_r2SCAN": {"about": "The atoms are those nearest the guest, in Å from it, with z along the fault's normal.", "cell_ang": [[5.409, -8.525, 0.0], [5.409, 8.525, 0.0], [0.27, 0.0, 21.272]], "at_a_height_of_-0.83_ang": ["Ru 0.277 0.000 2.429", "Ru 1.295 2.111 -0.877", "Ru 1.295 -2.111 -0.877", "Ru -1.310 2.135 -0.887", "Ru -1.310 -2.135 -0.887", "Ru 2.673 0.000 0.011", "Ru -2.680 0.000 0.000", "Ru -1.336 0.000 -2.353", "Ru 1.344 0.000 -2.386", "Ru -1.094 2.163 1.629", "Ru -1.094 -2.163 1.629", "Ru 1.639 2.159 1.661", "Ru 1.639 -2.159 1.661", "Ru -2.425 0.000 2.536", "Ru -0.003 2.121 -3.168", "Ru -0.003 -2.121 -3.168", "Ru 2.974 0.000 2.540", "Ru 0.000 4.282 0.007", "Ru 0.000 -4.282 0.007", "Ru 0.270 2.133 3.995", "Ru 0.270 -2.133 3.995", "Ru -3.792 -2.118 1.660", "Ru -3.792 2.118 1.660", "Ru 2.707 2.132 -3.146", "Ru 2.707 -2.132 -3.146", "Ru -4.052 -2.137 -0.888", "Ru -4.052 2.137 -0.888", "Ru -2.707 -2.132 -3.150", "Ru -2.707 2.132 -3.150", "Ru 4.055 0.000 -2.352"], "at_the_reference": ["Ru -1.321 -2.120 0.759", "Ru -1.321 2.120 0.759", "Ru 1.321 -2.121 0.759", "Ru 1.321 2.121 0.759", "Ru 0.000 -2.127 -1.527", "Ru 0.000 2.127 -1.527", "Ru 1.348 0.000 2.327", "Ru -1.347 0.000 -2.329", "Ru 1.347 0.000 -2.329", "Ru -1.349 0.000 2.328", "Ru -2.697 0.000 0.003", "Ru 2.697 0.000 0.004", "Ru 0.000 -2.118 3.113", "Ru 0.000 2.118 3.113", "Ru 2.701 -2.130 -1.556", "Ru 2.701 2.130 -1.556", "Ru -2.701 -2.130 -1.556", "Ru -2.701 2.130 -1.556", "Ru 0.000 4.256 0.002", "Ru 0.000 -4.256 0.002", "Ru 1.349 -2.132 -3.896", "Ru 1.349 2.132 -3.896", "Ru -1.349 -2.132 -3.896", "Ru -1.349 2.132 -3.896", "Ru 2.710 -2.133 3.120", "Ru 2.710 2.133 3.120", "Ru -2.710 -2.133 3.120", "Ru -2.710 2.133 3.120", "Ru 4.062 -2.133 0.780", "Ru 4.062 2.133 0.780"]}, "run_times": ["r²SCAN relaxation of the perfect crystal, in the DFT code (2 atoms): 19 s on 8 vCPUs (AMD EPYC).", "r²SCAN single points of the perfect crystal, in the DFT code (18 atoms): 277 s on 8 vCPUs (AMD EPYC).", "r²SCAN relaxations and single points along a slip, in the DFT code (18 atoms): 1,127 s on 16 vCPUs (AMD EPYC).", "a search of a guest's sites and forms on the learned potential PET-MAD (144 atoms): 33 s on 16 vCPUs (Intel Xeon).", "r²SCAN runs of the wide cell without a guest, in the DFT code, 2 runs (144 atoms): 188 to 1,258 s each on 16 vCPUs (AMD EPYC).", "r²SCAN relaxation and single point of a guest at one site, in the DFT code, 5 runs (143 atoms): 2,667 to 6,573 s each on 16 vCPUs (AMD EPYC, Intel Xeon).", "PBEsol search for the perfect crystal's volume, in the DFT code (2 atoms): 7 s on 8 vCPUs (AMD EPYC).", "PBEsol single points on r²SCAN's structures, in the DFT code, 3 runs (143 atoms): 721 to 1,603 s each on 16 vCPUs (AMD EPYC, Intel Xeon).", "RPBE search for the perfect crystal's volume, in the DFT code (2 atoms): 9 s on 8 vCPUs (AMD EPYC).", "RPBE single points on r²SCAN's structures, in the DFT code, 3 runs (143 atoms): 775 to 940 s each on 16 vCPUs (AMD EPYC)."]}